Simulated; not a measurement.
{"material": "Cmcm Sr₃Sn₂O₇(100) on Cmcm BaZnOS(010)", "family": "junctions of semiconductors and insulators", "design": {"substrate": "BaZnOS", "film": "Sr3Sn2O7", "fit": 1}, "method": "One abrupt interface between two stoichiometric slabs in vacuum, at 0 K, with the film strained to the substrate. Indices are on the axes of each space group's standard setting. Each crystal was relaxed beforehand in r²SCAN+rVV10 in VASP. The learned potential PET-MAD ranked its faces and endings, and with D3 chose the arrangement, and but for magnetic metals and some other magnets set the film's thinning and inner displacements and each slab's far face, which DFT holds as they are. r²SCAN+rVV10 in our DFT code (PAW, 480 eV, dipole correction) relaxed up to 6 Å on each side of the interface, and the same atoms of each slab alone, for up to three pairs of endings. The values are those of the pair with the highest work of separation less the cost of its two cuts, which is the potential's less what the bare slabs gain in DFT. Band edges are those of the unstrained bulk crystals in HSE06, plus any spin–orbit shift from r²SCAN in VASP, lined up by the atoms' potentials in each slab's middle, and followed to the interface along any field there.", "check_against_measurements": {"summary": "The valence offsets were compared with published measurements on 103 pairs, whatever face was measured, and the conduction offsets on 40, many of them derived from measured gaps. They were 0.91 and 0.93 eV off (root mean square). Half of the valence offsets were within 0.38 eV, but 19 missed by over 1 eV, and the worst by 3.9 eV. Sorted afterwards, those with a face that is said to be made neutral by a partly filled plane, or with a warning of a field, did no better than predicting no change, and those with a gap of over 6 eV were about 1.2 eV off. The work and the dipole are unchecked. About a fifth of the library was added after this comparison: most of its magnets, ordered alloys and semimetals, every crystal of over 24 atoms, and those with Pr, Nd or a noble gas.", "properties": {"valence offset": {"bar": "missed, with a mean error in a change of 0.92 eV, against a bar of 0.35 and 1.76 for predicting no change", "least_change_taken_as_resolved": "0.95 eV"}, "conduction offset": {"bar": "missed, with a mean error in a change of 0.70 eV, against a bar of 0.35 and 1.42 for predicting no change", "least_change_taken_as_resolved": "0.95 eV"}}}, "known_limit": "Our DFT code often warns that a k-mesh, which is shifted off Γ, lacks the crystal's symmetry. For 107 bulk crystals with that warning, the HSE06 gaps were within 0.1 eV of VASP's. Its effect on the slabs is untested.", "warnings": ["Nothing tests how far the two crystals would react in time, or whether this interface could be grown. Other faces, endings or oxygen contents can give very different values."], "substrate": {"formula": "BaZnOS", "space_group": "Cmcm", "lattice_lengths_A": [3.932, 12.838, 6.094], "face": "(010)", "cells_in_the_ending": 1, "outer_planes_before_relaxing": "S, BaZn at 1.2 Å, O₂ at 2.5 Å", "on_the_relaxed_bare_face": "each element's outermost atom lies at a depth of 0.0 Å for S, 1.2 Å for Zn, 1.2 Å for Ba and 2.5 Å for O", "hse06_gap_eV": 3.38, "r2scan_rvv10_gap_without_spin_orbit_coupling_eV": 2.62, "spin_orbit_coupling_included": true, "bare_ionisation_energy_eV": 6.26, "bare_electron_affinity_eV": 2.89}, "film": {"formula": "Sr3Sn2O7", "space_group": "Cmcm", "lattice_lengths_A": [20.533, 5.791, 5.709], "face": "(100)", "cells_in_the_ending": 1, "outer_planes_before_relaxing": "Sr₂O₂, Sn₂O₂ at 1.9 Å, O₂ at 2.3 Å", "on_the_relaxed_bare_face": "each element's outermost atom lies at a depth of 0.0 Å for O, 0.1 Å for Sr and 2.0 Å for Sn", "note": "The lattice lengths are the unstrained crystal's, and the bare levels the strained film's.", "hse06_gap_eV": 4.13, "r2scan_rvv10_gap_without_spin_orbit_coupling_eV": 3.16, "spin_orbit_coupling_included": true, "bare_ionisation_energy_eV": 5.18, "bare_electron_affinity_eV": 1.05}, "fit": "3 cells of Sr₃Sn₂O₇(100) on 4 of BaZnOS(010), with [01-1] along [100], in 95.9 Å² and 240 atoms; the film is strained by +0.1% and −3.4% in the plane and +1.6% along its normal", "values": {"valence_offset_eV": -0.09, "conduction_offset_eV": 0.66, "work_of_separation_J_per_m2": 0.37, "shortest_distance_across_A": 2.89, "interface_dipole_eV": -1.17, "alignment": "between types I and II, as the two valence edges are nearly level"}, "standard_errors": {}, "definitions": {"valence_offset_eV": "The film's valence edge less the substrate's.", "conduction_offset_eV": "The film's conduction edge less the substrate's.", "work_of_separation_J_per_m2": "The energy to part the interface into two relaxed slabs, with the film still strained.", "shortest_distance_across_A": "The shortest distance between an atom of the substrate and one of the film.", "interface_dipole_eV": "How far joining raises the film's levels against the substrate's, from where a common vacuum level puts them."}, "search": ["the learned potential PET-MAD, with D3's dispersion, relaxed 32 placings, and has a work of separation of 0.45 J/m² for this one", "BaZnOS ends, before relaxing and in one cell of its face, in S, BaZn at 1.2 Å, O₂ at 2.5 Å", "Sr₃Sn₂O₇ ends, before relaxing and in one cell of its face, in Sr₂O₂, Sn₂O₂ at 1.9 Å, O₂ at 2.3 Å"], "other_endings": [], "bonding": "shortest distance across 2.89 Å (O–Ba, the film's atom first); contacts within 1.17 times their covalent radii and 0.7 Å of both atoms' shortest: O–Ba 1.0 per nm² at 2.89 Å, Sr–S 4.2 per nm² at 3.01–3.12 Å, Sr–Ba 2.1 per nm² at 4.14–4.21 Å", "structure": {"cell_A": [[-7.864, 0.0, 0.0], [-3.932, -12.189, 0.0], [0.0, 0.0, 51.84]], "symbols": "S Ba Zn O O Zn Ba S S Ba Zn O O Zn Ba S S Ba Zn O O Zn Ba S S Ba Zn O O Zn Ba S S Ba Zn O O Zn Ba S S Ba Zn O O Zn Ba S S Ba Zn O O Zn Ba S S Ba Zn O O Zn Ba S S Ba Zn O O Zn Ba S S Ba Zn O O Zn Ba S S Ba Zn O O Zn Ba S S Ba Zn O O Zn Ba S O O Sr Sr O O Sn Sn O O Sr Sr O O O O Sn Sn O O Sr Sr O O O O Sr Sr O O Sn Sn O O Sr Sr O O O O Sn Sn O O Sr Sr O O O O Sr Sr O O Sn Sn O O Sr Sr O O O O Sn Sn O O Sr Sr O O O O Sr Sr O O Sn Sn O O Sr Sr O O O O Sn Sn O O Sr Sr O O O O Sr Sr O O Sn Sn O O Sr Sr O O O O Sn Sn O O Sr Sr O O O O Sr Sr O O Sn Sn O O Sr Sr O O O O Sn Sn O O Sr Sr O O", "substrate_atoms": 96, "positions_from_the_learned_potential_A": [[-5.9, -4.57, 6.52], [-5.9, -1.53, 7.69], [-7.87, -4.57, 7.69], [-7.87, -3.02, 8.99], [-7.87, -6.13, 8.98], [-3.93, -1.52, 10.27], [-5.89, -4.57, 10.33], [-5.9, -1.52, 11.47], [-7.86, -4.57, 12.92], [-7.86, -1.52, 14.03], [-5.9, -4.57, 14.14], [-5.9, -3.05, 15.41], [-5.9, -6.09, 15.41], [-5.9, -1.52, 16.67], [-3.93, -4.57, 16.78], [-7.86, -1.52, 17.89], [-5.89, -4.58, 19.27], [-5.9, -1.47, 20.43], [-7.84, -4.59, 20.46], [-7.82, -3.11, 21.78], [-7.86, -6.08, 21.76], [-3.95, -1.56, 23.03], [-5.82, -4.59, 23.02], [-5.91, -1.63, 24.22], [-1.97, -4.57, 6.52], [-1.96, -1.53, 7.69], [-3.93, -4.57, 7.69], [-3.94, -3.02, 8.99], [-3.93, -6.13, 8.98], [-7.86, -1.52, 10.27], [-1.96, -4.57, 10.33], [-1.97, -1.52, 11.47], [-3.93, -4.57, 12.92], [-3.93, -1.52, 14.03], [-1.97, -4.57, 14.14], [-1.97, -3.05, 15.41], [-9.83, -6.09, 15.41], [-1.97, -1.52, 16.67], [-7.86, -4.57, 16.78], [-3.93, -1.52, 17.89], [-1.95, -4.57, 19.3], [-1.97, -1.47, 20.44], [-3.93, -4.59, 20.45], [-3.95, -3.1, 21.77], [-3.95, -6.08, 21.75], [-7.83, -1.55, 23.03], [-1.91, -4.56, 22.97], [-1.97, -1.6, 24.12], [-5.9, -10.66, 6.52], [-5.9, -7.62, 7.69], [-7.87, -10.67, 7.69], [-7.87, -9.12, 8.99], [-3.93, -0.04, 8.98], [-3.93, -7.62, 10.27], [-5.89, -10.66, 10.33], [-5.9, -7.62, 11.47], [-7.86, -10.67, 12.92], [-7.86, -7.62, 14.03], [-5.9, -10.67, 14.14], [-5.9, -9.14, 15.41], [-1.97, 0.0, 15.41], [-5.9, -7.62, 16.67], [-3.93, -10.67, 16.78], [-7.86, -7.62, 17.89], [-5.9, -10.65, 19.38], [-5.92, -7.66, 20.46], [-7.89, -10.66, 20.62], [-7.95, -9.2, 21.94], [-7.9, -12.16, 21.88], [-3.94, -7.61, 23.05], [-5.73, -10.7, 23.31], [-5.93, -7.59, 24.17], [-9.83, -10.66, 6.52], [-9.83, -7.62, 7.69], [-3.93, -10.67, 7.69], [-3.94, -9.12, 8.99], [-7.87, -0.04, 8.98], [-7.86, -7.62, 10.27], [-9.83, -10.66, 10.33], [-9.83, -7.62, 11.47], [-3.93, -10.67, 12.92], [-3.93, -7.62, 14.03], [-9.83, -10.67, 14.14], [-9.83, -9.14, 15.41], [-5.9, 0.0, 15.41], [-9.83, -7.62, 16.67], [-7.86, -10.67, 16.78], [-3.93, -7.62, 17.89], [-9.82, -10.67, 19.32], [-9.84, -7.68, 20.45], [-3.88, -10.67, 20.6], [-3.92, -9.21, 21.9], [-0.02, -0.0, 21.83], [-7.91, -7.6, 23.08], [-9.62, -10.64, 23.57], [-9.89, -7.46, 24.25], [-7.08, -4.48, 45.32], [-2.78, -4.8, 45.31], [-1.11, -2.84, 45.16], [-9.07, -6.78, 45.17], [-7.35, -6.73, 43.43], [-4.99, -5.14, 43.48], [-6.95, -4.71, 43.28], [-3.03, -4.7, 43.28], [-8.92, -4.3, 43.01], [-6.58, -2.66, 43.08], [-8.86, -6.65, 41.21], [-0.98, -2.6, 41.21], [-3.31, -4.51, 41.23], [-6.69, -4.89, 41.24], [-8.89, -4.67, 39.55], [-6.93, -2.63, 39.44], [-3.0, -4.66, 39.19], [-6.92, -4.67, 39.19], [-6.92, -6.69, 39.0], [-4.96, -4.66, 38.86], [-8.91, -6.66, 37.32], [-1.02, -2.67, 37.32], [-2.77, -4.83, 37.14], [-7.16, -4.49, 37.14], [-1.26, -2.46, 34.9], [-8.66, -6.86, 34.9], [-6.92, -4.7, 34.72], [-3.01, -4.63, 34.72], [-8.9, -4.66, 33.04], [-6.93, -2.64, 33.18], [-1.03, -2.63, 32.85], [-8.9, -6.69, 32.85], [-6.93, -6.69, 32.49], [-4.96, -4.66, 32.61], [-2.94, -4.65, 30.91], [-6.87, -4.59, 30.85], [-9.24, -6.63, 30.84], [-8.61, -2.78, 30.84], [-3.02, -2.25, 29.09], [-0.73, -0.62, 28.87], [-8.91, -6.71, 28.83], [-1.06, -2.69, 28.83], [-9.3, -4.69, 28.86], [-6.94, -3.04, 28.64], [-3.07, -4.83, 27.02], [-6.93, -4.79, 26.99], [-8.62, -6.6, 26.83], [-1.19, -2.68, 26.81], [-3.15, -8.54, 45.32], [-6.72, -8.86, 45.31], [-5.05, -6.91, 45.16], [-5.14, -10.84, 45.17], [-11.28, -10.79, 43.43], [-8.92, -9.2, 43.48], [-3.01, -8.77, 43.28], [-6.97, -8.76, 43.28], [-4.99, -8.36, 43.01], [-2.65, -6.73, 43.08], [-4.93, -10.71, 41.21], [-4.91, -6.66, 41.21], [-7.25, -8.58, 41.23], [-10.62, -8.96, 41.24], [-4.96, -8.73, 39.55], [-3.0, -6.7, 39.44], [-6.93, -8.72, 39.19], [-2.99, -8.73, 39.19], [-10.86, -10.76, 39.0], [-8.89, -8.72, 38.86], [-4.98, -10.73, 37.32], [-4.95, -6.73, 37.32], [-6.7, -8.89, 37.14], [-3.22, -8.56, 37.14], [-5.19, -6.52, 34.9], [-4.73, -10.93, 34.9], [-2.99, -8.77, 34.72], [-6.94, -8.7, 34.72], [-4.97, -8.73, 33.04], [-3.0, -6.7, 33.18], [-4.96, -6.7, 32.85], [-4.97, -10.76, 32.85], [-10.86, -10.75, 32.49], [-8.89, -8.73, 32.61], [-6.9, -8.7, 30.8], [-2.91, -8.77, 30.78], [-5.25, -10.62, 30.75], [-4.69, -7.02, 30.83], [-6.93, -6.38, 29.16], [-4.65, -4.7, 29.15], [-5.03, -10.78, 28.63], [-4.96, -6.73, 28.84], [-5.35, -8.76, 28.53], [-3.0, -7.12, 28.57], [-7.12, -8.6, 26.81], [-3.19, -8.8, 26.83], [-4.77, -10.88, 26.52], [-5.08, -6.43, 26.84], [-3.15, -0.42, 45.32], [-6.72, -0.73, 45.31], [-8.98, -10.97, 45.16], [-5.14, -2.71, 45.17], [-3.41, -2.66, 43.43], [-1.05, -1.07, 43.48], [-3.01, -0.64, 43.28], [-6.97, -0.63, 43.28], [-4.99, -0.24, 43.01], [-6.58, -10.79, 43.08], [-4.93, -2.58, 41.21], [-8.84, -10.72, 41.21], [-7.25, -0.45, 41.23], [-2.76, -0.83, 41.24], [-4.96, -0.6, 39.55], [-6.93, -10.76, 39.44], [-6.93, -0.6, 39.19], [-2.99, -0.6, 39.19], [-2.99, -2.63, 39.0], [-1.03, -0.6, 38.86], [-4.98, -2.6, 37.32], [-8.88, -10.79, 37.32], [-6.7, -0.77, 37.14], [-3.22, -0.43, 37.14], [-9.12, -10.59, 34.9], [-4.73, -2.8, 34.9], [-2.99, -0.64, 34.72], [-6.94, -0.57, 34.72], [-4.97, -0.6, 33.04], [-6.93, -10.76, 33.18], [-8.89, -10.76, 32.85], [-4.97, -2.63, 32.85], [-3.0, -2.63, 32.49], [-1.02, -0.6, 32.61], [-6.92, -0.5, 30.77], [-2.97, -0.52, 30.82], [-5.28, -2.39, 30.82], [-8.71, -10.97, 30.73], [-10.9, -10.41, 28.87], [-8.55, -8.77, 28.88], [-4.98, -2.68, 28.81], [-8.92, -10.79, 28.58], [-5.35, -0.63, 28.43], [-6.97, -11.23, 28.41], [-7.21, -0.8, 26.82], [-3.12, -0.98, 26.85], [-4.72, -2.99, 26.82], [-9.07, -10.46, 26.44]], "relaxed_positions_A": [[-5.9, -4.57, 6.52], [-5.9, -1.53, 7.69], [-7.87, -4.57, 7.69], [-7.87, -3.02, 8.99], [-7.87, -6.13, 8.98], [-3.93, -1.52, 10.27], [-5.89, -4.57, 10.33], [-5.9, -1.52, 11.47], [-7.86, -4.57, 12.92], [-7.86, -1.52, 14.03], [-5.9, -4.57, 14.14], [-5.9, -3.05, 15.41], [-5.9, -6.09, 15.41], [-5.9, -1.52, 16.67], [-3.93, -4.57, 16.78], [-7.86, -1.52, 17.89], [-5.91, -4.58, 19.27], [-5.91, -1.47, 20.45], [-7.86, -4.58, 20.46], [-7.85, -3.1, 21.77], [-7.89, -6.07, 21.77], [-3.97, -1.55, 23.03], [-5.88, -4.59, 23.01], [-5.93, -1.62, 24.21], [-1.97, -4.57, 6.52], [-1.96, -1.53, 7.69], [-3.93, -4.57, 7.69], [-3.94, -3.02, 8.99], [-3.93, -6.13, 8.98], [-7.86, -1.52, 10.27], [-1.96, -4.57, 10.33], [-1.97, -1.52, 11.47], [-3.93, -4.57, 12.92], [-3.93, -1.52, 14.03], [-1.97, -4.57, 14.14], [-1.97, -3.05, 15.41], [-9.83, -6.09, 15.41], [-1.97, -1.52, 16.67], [-7.86, -4.57, 16.78], [-3.93, -1.52, 17.89], [-1.97, -4.57, 19.3], [-1.98, -1.48, 20.45], [-3.95, -4.58, 20.45], [-3.97, -3.1, 21.76], [-3.97, -6.07, 21.75], [-7.86, -1.55, 23.02], [-1.96, -4.55, 22.97], [-1.99, -1.59, 24.12], [-5.9, -10.66, 6.52], [-5.9, -7.62, 7.69], [-7.87, -10.67, 7.69], [-7.87, -9.12, 8.99], [-3.93, -0.04, 8.98], [-3.93, -7.62, 10.27], [-5.89, -10.66, 10.33], [-5.9, -7.62, 11.47], [-7.86, -10.67, 12.92], [-7.86, -7.62, 14.03], [-5.9, -10.67, 14.14], [-5.9, -9.14, 15.41], [-1.97, 0.0, 15.41], [-5.9, -7.62, 16.67], [-3.93, -10.67, 16.78], [-7.86, -7.62, 17.89], [-5.91, -10.66, 19.39], [-5.93, -7.66, 20.47], [-7.91, -10.66, 20.62], [-7.95, -9.2, 21.92], [-7.9, -12.15, 21.88], [-3.96, -7.61, 23.04], [-5.77, -10.7, 23.27], [-5.96, -7.6, 24.17], [-9.83, -10.66, 6.52], [-9.83, -7.62, 7.69], [-3.93, -10.67, 7.69], [-3.94, -9.12, 8.99], [-7.87, -0.04, 8.98], [-7.86, -7.62, 10.27], [-9.83, -10.66, 10.33], [-9.83, -7.62, 11.47], [-3.93, -10.67, 12.92], [-3.93, -7.62, 14.03], [-9.83, -10.67, 14.14], [-9.83, -9.14, 15.41], [-5.9, 0.0, 15.41], [-9.83, -7.62, 16.67], [-7.86, -10.67, 16.78], [-3.93, -7.62, 17.89], [-9.83, -10.66, 19.31], [-9.86, -7.68, 20.46], [-3.88, -10.67, 20.59], [-3.93, -9.2, 21.88], [-0.02, 0.0, 21.82], [-7.94, -7.59, 23.07], [-9.65, -10.64, 23.62], [-9.92, -7.46, 24.25], [-7.06, -4.48, 45.33], [-2.76, -4.8, 45.33], [-1.09, -2.85, 45.17], [-9.05, -6.78, 45.19], [-7.33, -6.73, 43.45], [-4.96, -5.14, 43.5], [-6.93, -4.71, 43.3], [-3.01, -4.7, 43.3], [-8.9, -4.3, 43.03], [-6.56, -2.67, 43.09], [-8.84, -6.65, 41.23], [-0.96, -2.6, 41.23], [-3.29, -4.52, 41.25], [-6.67, -4.9, 41.25], [-8.87, -4.67, 39.56], [-6.91, -2.64, 39.45], [-2.98, -4.66, 39.21], [-6.9, -4.67, 39.21], [-6.9, -6.7, 39.02], [-4.94, -4.66, 38.88], [-8.89, -6.67, 37.33], [-1.0, -2.67, 37.34], [-2.75, -4.83, 37.15], [-7.14, -4.5, 37.15], [-1.24, -2.46, 34.92], [-8.64, -6.87, 34.92], [-6.9, -4.71, 34.74], [-2.99, -4.64, 34.74], [-8.88, -4.67, 33.06], [-6.91, -2.64, 33.19], [-1.01, -2.64, 32.87], [-8.88, -6.7, 32.87], [-6.91, -6.69, 32.51], [-4.94, -4.67, 32.62], [-2.93, -4.66, 30.93], [-6.85, -4.6, 30.87], [-9.21, -6.64, 30.86], [-8.59, -2.78, 30.86], [-3.0, -2.26, 29.1], [-0.71, -0.61, 28.88], [-8.88, -6.71, 28.85], [-1.04, -2.69, 28.85], [-9.27, -4.7, 28.89], [-6.92, -3.02, 28.65], [-3.02, -4.83, 27.04], [-6.88, -4.79, 27.02], [-8.59, -6.59, 26.85], [-1.16, -2.69, 26.83], [-3.13, -8.54, 45.33], [-6.7, -8.86, 45.33], [-5.03, -6.91, 45.17], [-5.12, -10.84, 45.19], [-11.26, -10.79, 43.45], [-8.9, -9.2, 43.5], [-2.99, -8.77, 43.3], [-6.94, -8.76, 43.3], [-4.97, -8.36, 43.03], [-2.62, -6.73, 43.09], [-4.91, -10.71, 41.23], [-4.89, -6.66, 41.23], [-7.23, -8.58, 41.25], [-10.6, -8.96, 41.25], [-4.94, -8.73, 39.56], [-2.98, -6.7, 39.45], [-6.91, -8.73, 39.21], [-2.97, -8.73, 39.21], [-10.84, -10.76, 39.02], [-8.87, -8.73, 38.88], [-4.96, -10.73, 37.33], [-4.93, -6.73, 37.34], [-6.68, -8.9, 37.15], [-3.2, -8.56, 37.15], [-5.17, -6.53, 34.92], [-4.71, -10.93, 34.92], [-2.97, -8.77, 34.74], [-6.92, -8.7, 34.74], [-4.95, -8.73, 33.06], [-2.98, -6.7, 33.19], [-4.94, -6.7, 32.87], [-4.95, -10.76, 32.87], [-10.84, -10.75, 32.51], [-8.87, -8.73, 32.62], [-6.89, -8.7, 30.82], [-2.9, -8.78, 30.8], [-5.23, -10.63, 30.76], [-4.66, -7.02, 30.86], [-6.91, -6.39, 29.18], [-4.64, -4.7, 29.16], [-5.01, -10.78, 28.64], [-4.94, -6.73, 28.86], [-5.33, -8.76, 28.56], [-2.97, -7.12, 28.6], [-7.08, -8.59, 26.82], [-3.16, -8.79, 26.85], [-4.73, -10.86, 26.53], [-5.04, -6.44, 26.86], [-3.13, -0.42, 45.33], [-6.7, -0.74, 45.33], [-8.96, -10.97, 45.17], [-5.12, -2.72, 45.19], [-3.39, -2.67, 43.45], [-1.03, -1.08, 43.5], [-2.99, -0.65, 43.3], [-6.94, -0.64, 43.3], [-4.97, -0.24, 43.03], [-6.56, -10.79, 43.09], [-4.91, -2.59, 41.23], [-8.82, -10.73, 41.23], [-7.23, -0.45, 41.25], [-2.74, -0.83, 41.25], [-4.94, -0.61, 39.56], [-6.91, -10.76, 39.45], [-6.91, -0.6, 39.21], [-2.97, -0.61, 39.21], [-2.97, -2.63, 39.02], [-1.01, -0.6, 38.88], [-4.96, -2.6, 37.33], [-8.86, -10.8, 37.34], [-6.68, -0.77, 37.15], [-3.2, -0.43, 37.15], [-9.1, -10.59, 34.92], [-4.71, -2.8, 34.92], [-2.97, -0.64, 34.74], [-6.92, -0.57, 34.74], [-4.95, -0.6, 33.06], [-6.91, -10.77, 33.19], [-8.87, -10.76, 32.87], [-4.95, -2.63, 32.87], [-2.98, -2.63, 32.51], [-1.0, -0.6, 32.62], [-6.91, -0.5, 30.78], [-2.95, -0.53, 30.84], [-5.26, -2.39, 30.84], [-8.68, -10.96, 30.75], [-10.87, -10.42, 28.88], [-8.54, -8.77, 28.87], [-4.96, -2.68, 28.83], [-8.9, -10.79, 28.6], [-5.33, -0.63, 28.45], [-6.95, -11.22, 28.4], [-7.17, -0.8, 26.83], [-3.09, -0.99, 26.86], [-4.68, -2.99, 26.84], [-9.05, -10.48, 26.44]], "largest_force_eV_per_A": 0.045}, "run_times": ["structure search with the learned potential PET-MAD and D3 (240 atoms): 428 s on 16 vCPUs (Intel Xeon).", "r²SCAN+rVV10 potentials and edges of a bulk crystal in our DFT code, 2 runs (8 to 24 atoms): 7 to 11 s each on 16 vCPUs (AMD EPYC, Intel Xeon).", "HSE06 band edges of a bulk crystal in our DFT code (8 atoms): 10 s on 16 vCPUs (AMD EPYC).", "HSE06 band edges of a bulk crystal in our DFT code (24 atoms): 8 s on 60 vCPUs (AMD EPYC).", "r²SCAN+rVV10 relaxation of a slab in our DFT code, 3 runs (96 to 240 atoms): 56 to 400 s each on 16 vCPUs (AMD EPYC).", "r²SCAN+rVV10 single point of a slab in our DFT code, 3 runs (96 to 240 atoms): 69 to 613 s each on 16 vCPUs (AMD EPYC, Intel Xeon)."]}